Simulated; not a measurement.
{"series": "Wet etching by F⁻ with NH₄⁺, with 3 further water molecules: Ge–GeH₃, with H or GeH₃ on the centre", "what_changes": "the number of GeH₃ groups on the centre", "about": "These values are gathered from the members' own records, and the series may have further members that aren't given here. A pair of members is compared in the methods that have both. The methods disagree on it if two put it in opposite orders, each by more than any stated margin, and it's otherwise too close to tell if one is within that margin. Signs are counted likewise. A percentage is null where the mean size is within the margin. Agreement between methods doesn't show that they're right.", "quantities": [{"quantity": "the free-energy barrier at 25 °C, in kJ/mol, as the largest rise from the separate reactants, their complex or an intermediate", "methods_and_checks": ["Each cluster is a free molecule, whose name gives the bond that breaks after a dash, or as atoms 1 and 2 of its SMILES, and one step's rate isn't a film's etch rate. The functionals' values are def2-TZVPD single points by PySCF 2.15.1, in SMD water unless another continuum is named, on B3LYP-D4's structures, which a learned potential proposed, and with B3LYP-D4's vibrations. Any CCSD(T) is Psi4 1.11's DLPNO, with MP2's correction to the basis limit and ωB97M-V's solvation. The separate reactants are the cluster alone, and the etchant with its waters, each at 1 mol/L but for water, which is pure. Every method's barrier is along the path whose top is the lowest found by ωB97M-V, though it may start from a minimum beside that path, and every method's highest free energy is on that same path, which needn't be the lowest by the other methods. These calculations missed their check against measurements. ωB97M-V's barriers are 13 kJ/mol (17%) off on average for molecules in water, and order 49 of 53 clearly different pairs rightly, but its differences are about as far off as the measured ones are large. Against films' etch rates it's 27 kJ/mol (30%) off for Si, Ge and their compounds, and 44 (54%) too low for metals' oxides. It orders only 24 of 35 clear pairs of films rightly, and wrongly makes nitride faster than silica in dilute HF, and Ge slower than Si in H₂O₂.", "The etchant's parts start together, and the cost of bringing them together from a dilute bath is left out."], "members": [{"member": "GeH₃–GeH₃", "note": "Direct. Its zero leaves out the coming together of F⁻ and NH₄⁺ from a dilute bath, whose free energy is −6 kJ/mol by ωB97M-V at 1 mol/L, from three waters round each.", "ωB97M-V": 162.0, "PBE0-D3(BJ)": 160.5, "r²SCAN-D4": 153.9, "LC-ωPBE-D3(BJ)": 174.9, "ωB97M-V in C-PCM": 149.6}, {"member": "GeH₂(GeH₃)–GeH₃", "note": "Direct. Its zero leaves out the coming together of F⁻ and NH₄⁺ from a dilute bath, whose free energy is −6 kJ/mol by ωB97M-V at 1 mol/L, from three waters round each.", "ωB97M-V": 166.2, "PBE0-D3(BJ)": 167.2, "r²SCAN-D4": 159.6, "LC-ωPBE-D3(BJ)": 178.3, "ωB97M-V in C-PCM": 156.2}, {"member": "GeH(GeH₃)₂–GeH₃", "note": "Direct. Its zero leaves out the coming together of F⁻ and NH₄⁺ from a dilute bath, whose free energy is −6 kJ/mol by ωB97M-V at 1 mol/L, from three waters round each. Its record lists a doubt.", "ωB97M-V": 170.3, "PBE0-D3(BJ)": 172.7, "r²SCAN-D4": 161.4, "LC-ωPBE-D3(BJ)": 183.9, "ωB97M-V in C-PCM": 159.8}, {"member": "Ge(GeH₃)₃–GeH₃", "note": "Direct. Its zero leaves out the coming together of F⁻ and NH₄⁺ from a dilute bath, whose free energy is −6 kJ/mol by ωB97M-V at 1 mol/L, from three waters round each.", "ωB97M-V": 180.4, "PBE0-D3(BJ)": 180.5, "r²SCAN-D4": 175.1, "LC-ωPBE-D3(BJ)": 195.6, "ωB97M-V in C-PCM": 181.5}], "agreement": {"margin": 4.0, "all methods": {"on_each_member's_sign": {"agree": 4, "disagree": 0}, "on_each_pair's_order": {"agree": 4, "disagree": 0, "too_close_to_tell": 2}}, "PBE0-D3(BJ) against ωB97M-V": {"on_each_member's_sign": {"agree": 4, "disagree": 0}, "on_each_pair's_order": {"agree": 6, "disagree": 0}, "mean_difference": 0.5, "mean_absolute_difference_as_percent_of_the_mean_size": 0.7, "mean_absolute_difference_in_changes_between_members_as_percent_of_their_mean_size": 21.2}, "r²SCAN-D4 against ωB97M-V": {"on_each_member's_sign": {"agree": 4, "disagree": 0}, "on_each_pair's_order": {"agree": 5, "disagree": 0, "too_close_to_tell": 1}, "mean_difference": -7.23, "mean_absolute_difference_as_percent_of_the_mean_size": 4.3, "mean_absolute_difference_in_changes_between_members_as_percent_of_their_mean_size": 20.7}, "LC-ωPBE-D3(BJ) against ωB97M-V": {"on_each_member's_sign": {"agree": 4, "disagree": 0}, "on_each_pair's_order": {"agree": 5, "disagree": 0, "too_close_to_tell": 1}, "mean_difference": 13.5, "mean_absolute_difference_as_percent_of_the_mean_size": 7.9, "mean_absolute_difference_in_changes_between_members_as_percent_of_their_mean_size": 16.9}, "ωB97M-V in C-PCM against ωB97M-V": {"on_each_member's_sign": {"agree": 4, "disagree": 0}, "on_each_pair's_order": {"agree": 5, "disagree": 0, "too_close_to_tell": 1}, "mean_difference": -7.95, "mean_absolute_difference_as_percent_of_the_mean_size": 5.0, "mean_absolute_difference_in_changes_between_members_as_percent_of_their_mean_size": 69.1}}}, {"quantity": "the path's highest free energy above the separate reactants at 25 °C, in kJ/mol", "methods_and_checks": ["Each cluster is a free molecule, whose name gives the bond that breaks after a dash, or as atoms 1 and 2 of its SMILES, and one step's rate isn't a film's etch rate. The functionals' values are def2-TZVPD single points by PySCF 2.15.1, in SMD water unless another continuum is named, on B3LYP-D4's structures, which a learned potential proposed, and with B3LYP-D4's vibrations. Any CCSD(T) is Psi4 1.11's DLPNO, with MP2's correction to the basis limit and ωB97M-V's solvation. The separate reactants are the cluster alone, and the etchant with its waters, each at 1 mol/L but for water, which is pure. Every method's barrier is along the path whose top is the lowest found by ωB97M-V, though it may start from a minimum beside that path, and every method's highest free energy is on that same path, which needn't be the lowest by the other methods. These calculations missed their check against measurements. ωB97M-V's barriers are 13 kJ/mol (17%) off on average for molecules in water, and order 49 of 53 clearly different pairs rightly, but its differences are about as far off as the measured ones are large. Against films' etch rates it's 27 kJ/mol (30%) off for Si, Ge and their compounds, and 44 (54%) too low for metals' oxides. It orders only 24 of 35 clear pairs of films rightly, and wrongly makes nitride faster than silica in dilute HF, and Ge slower than Si in H₂O₂.", "The etchant's parts start together, and the cost of bringing them together from a dilute bath is left out."], "members": [{"member": "GeH₃–GeH₃", "ωB97M-V": 162.0, "PBE0-D3(BJ)": 160.5, "r²SCAN-D4": 153.9, "LC-ωPBE-D3(BJ)": 174.9, "ωB97M-V in C-PCM": 149.6}, {"member": "GeH₂(GeH₃)–GeH₃", "ωB97M-V": 166.2, "PBE0-D3(BJ)": 167.2, "r²SCAN-D4": 159.6, "LC-ωPBE-D3(BJ)": 178.3, "ωB97M-V in C-PCM": 156.2}, {"member": "GeH(GeH₃)₂–GeH₃", "ωB97M-V": 170.3, "PBE0-D3(BJ)": 172.7, "r²SCAN-D4": 161.4, "LC-ωPBE-D3(BJ)": 183.9, "ωB97M-V in C-PCM": 159.8}, {"member": "Ge(GeH₃)₃–GeH₃", "ωB97M-V": 180.4, "PBE0-D3(BJ)": 180.5, "r²SCAN-D4": 175.1, "LC-ωPBE-D3(BJ)": 195.6, "ωB97M-V in C-PCM": 181.5}], "agreement": {"margin": 4.0, "all methods": {"on_each_member's_sign": {"agree": 4, "disagree": 0}, "on_each_pair's_order": {"agree": 4, "disagree": 0, "too_close_to_tell": 2}}, "PBE0-D3(BJ) against ωB97M-V": {"on_each_member's_sign": {"agree": 4, "disagree": 0}, "on_each_pair's_order": {"agree": 6, "disagree": 0}, "mean_difference": 0.5, "mean_absolute_difference_as_percent_of_the_mean_size": 0.7, "mean_absolute_difference_in_changes_between_members_as_percent_of_their_mean_size": 21.2}, "r²SCAN-D4 against ωB97M-V": {"on_each_member's_sign": {"agree": 4, "disagree": 0}, "on_each_pair's_order": {"agree": 5, "disagree": 0, "too_close_to_tell": 1}, "mean_difference": -7.23, "mean_absolute_difference_as_percent_of_the_mean_size": 4.3, "mean_absolute_difference_in_changes_between_members_as_percent_of_their_mean_size": 20.7}, "LC-ωPBE-D3(BJ) against ωB97M-V": {"on_each_member's_sign": {"agree": 4, "disagree": 0}, "on_each_pair's_order": {"agree": 5, "disagree": 0, "too_close_to_tell": 1}, "mean_difference": 13.5, "mean_absolute_difference_as_percent_of_the_mean_size": 7.9, "mean_absolute_difference_in_changes_between_members_as_percent_of_their_mean_size": 16.9}, "ωB97M-V in C-PCM against ωB97M-V": {"on_each_member's_sign": {"agree": 4, "disagree": 0}, "on_each_pair's_order": {"agree": 5, "disagree": 0, "too_close_to_tell": 1}, "mean_difference": -7.95, "mean_absolute_difference_as_percent_of_the_mean_size": 5.0, "mean_absolute_difference_in_changes_between_members_as_percent_of_their_mean_size": 69.1}}}]}